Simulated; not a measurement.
{"series": "Reactions of Ir(acac)(CO)2 in the gas: oxidative addition", "what_changes": "the other molecule", "about": "These values are gathered from the members' own records, and the series may have further members that aren't given here. A pair of members is compared in the methods that have both. The methods disagree on it if two put it in opposite orders, each by more than any stated margin, and it's otherwise too close to tell if one is within that margin. Signs are counted likewise. A percentage is null where the mean size is within the margin. Agreement between methods doesn't show that they're right.", "quantities": [{"quantity": "the reaction's enthalpy at 298 K, in kJ/mol", "methods_and_checks": ["Single points in def2-TZVPD in PySCF, on ωB97X-D3(BJ) structures (or in a few cases ωB97X-V's) that the learned potential OrbMol-v2 proposed, with harmonic thermal terms. Each is one reaction of free molecules in the gas, which was listed by rule, and the pair may react faster in another way. Against measurements on small molecules, ωB97M-V missed three of our five marks. Its reaction enthalpies are off by 7 kJ/mol on average (8%) in 27 cases with no transition metal, which passed, and by 20 (24%) in 14 with one, which missed. Its 16 rates of abstraction are off threefold on average, which passed. Its 12 other rates are off twentyfold, and their changes between like cases by 106%, which missed. The worst are its only two of transition metals: Ti(NMe2)4 with NH3 is ten million times too slow, for no known reason, and Fe(CO)4 with H2, which changes spin, 20,000 times too fast. Its 20 activation energies are off by 7 kJ/mol (42%), which missed. In that order CCSD(T), which lacks that Ti case, is off by 6%, 16%, elevenfold, eightfold and 21%. Four more cases have no calculated rate. Nearly all the rates are of silanes and germanes, and none is of Mo, W, Ru, Rh or Ir, nor of an exchange between centres, a silylation, an addition to an oxo or a transfer of O."], "members": [{"member": "Ir(acac)(CO)2 + CH3CH2I → Ir(C2H5)(acac)I(CO)2 (acac is acetylacetonate, C5H7O2)", "note": "Its own record has doubts.", "ωB97M-V": -75.2, "PW6B95-D3(BJ)": -60.9, "PBE0-D3(BJ)": -70.8, "r²SCAN-D4": -76.3}, {"member": "Ir(acac)(CO)2 + CH3OH → IrH(CH3O)(acac)(CO)2 (acac is acetylacetonate, C5H7O2)", "note": "Its own record has doubts.", "ωB97M-V": 33.9, "PW6B95-D3(BJ)": 47.7, "PBE0-D3(BJ)": 40.8, "r²SCAN-D4": 18.4}, {"member": "Ir(acac)(CO)2 + CH4 → IrH(acac)(CH3)(CO)2 (acac is acetylacetonate, C5H7O2)", "note": "Its own record has doubts.", "ωB97M-V": 50.3, "PW6B95-D3(BJ)": 71.2, "PBE0-D3(BJ)": 59.0, "r²SCAN-D4": 54.1}, {"member": "Ir(acac)(CO)2 + Cl2 → Ir(acac)Cl2(CO)2 (acac is acetylacetonate, C5H7O2)", "note": "Its own record has doubts.", "ωB97M-V": -234.2, "PW6B95-D3(BJ)": -215.4, "PBE0-D3(BJ)": -222.9, "r²SCAN-D4": -236.1}, {"member": "Ir(acac)(CO)2 + GeH4 → IrH(GeH3)(acac)(CO)2 (acac is acetylacetonate, C5H7O2)", "note": "Its own record has doubts.", "ωB97M-V": -39.7, "PW6B95-D3(BJ)": -21.4, "PBE0-D3(BJ)": -31.2, "r²SCAN-D4": -30.6}, {"member": "Ir(acac)(CO)2 + H2 → IrH2(acac)(CO)2 (acac is acetylacetonate, C5H7O2)", "note": "Its own record has doubts.", "ωB97M-V": -7.9, "PW6B95-D3(BJ)": 13.1, "PBE0-D3(BJ)": 1.5, "r²SCAN-D4": 1.6}, {"member": "Ir(acac)(CO)2 + H2S → IrH(acac)(SH)(CO)2 (acac is acetylacetonate, C5H7O2)", "note": "Its own record has doubts.", "ωB97M-V": -24.2, "PW6B95-D3(BJ)": -10.7, "PBE0-D3(BJ)": -21.5, "r²SCAN-D4": -27.7}, {"member": "Ir(acac)(CO)2 + HBr → IrH(acac)Br(CO)2 (acac is acetylacetonate, C5H7O2)", "note": "Its own record has doubts.", "ωB97M-V": -66.9, "PW6B95-D3(BJ)": -52.1, "PBE0-D3(BJ)": -60.5, "r²SCAN-D4": -66.5}, {"member": "Ir(acac)(CO)2 + HCl → IrH(acac)Cl(CO)2 (acac is acetylacetonate, C5H7O2)", "note": "Its own record has doubts.", "ωB97M-V": -44.0, "PW6B95-D3(BJ)": -30.5, "PBE0-D3(BJ)": -38.5, "r²SCAN-D4": -49.1}, {"member": "Ir(acac)(CO)2 + HI → IrH(acac)I(CO)2 (acac is acetylacetonate, C5H7O2)", "note": "Its own record has doubts.", "ωB97M-V": -79.8, "PW6B95-D3(BJ)": -66.7, "PBE0-D3(BJ)": -76.1, "r²SCAN-D4": -77.9}, {"member": "Ir(acac)(CO)2 + N2H4 → Ir(acac)(NH2)2(CO)2 (acac is acetylacetonate, C5H7O2)", "note": "Its own record has doubts.", "ωB97M-V": -32.0, "PW6B95-D3(BJ)": -16.8, "PBE0-D3(BJ)": -21.2, "r²SCAN-D4": -46.7}, {"member": "Ir(acac)(CO)2 + NH3 → IrH(acac)(NH2)(CO)2 (acac is acetylacetonate, C5H7O2)", "note": "Its own record has doubts.", "ωB97M-V": 54.5, "PW6B95-D3(BJ)": 69.4, "PBE0-D3(BJ)": 59.5, "r²SCAN-D4": 44.6}, {"member": "Ir(acac)(CO)2 + PH3 → IrH(acac)(PH2)(CO)2 (acac is acetylacetonate, C5H7O2)", "note": "Its own record has doubts.", "ωB97M-V": -21.7, "PW6B95-D3(BJ)": -6.7, "PBE0-D3(BJ)": -19.1, "r²SCAN-D4": -22.0}, {"member": "Ir(acac)(CO)2 + Si2H6 → Ir(SiH3)2(acac)(CO)2 (acac is acetylacetonate, C5H7O2)", "note": "Its own record has doubts.", "ωB97M-V": -80.2, "PW6B95-D3(BJ)": -56.1, "PBE0-D3(BJ)": -61.7, "r²SCAN-D4": -60.1}, {"member": "Ir(acac)(CO)2 + SiH2Cl2 → Ir(SiH2Cl)(acac)Cl(CO)2 (acac is acetylacetonate, C5H7O2)", "note": "Its own record has doubts.", "ωB97M-V": -6.4, "PW6B95-D3(BJ)": 6.7, "PBE0-D3(BJ)": -3.4, "r²SCAN-D4": -5.9}, {"member": "Ir(acac)(CO)2 + SiH2Cl2 → IrH(SiHCl2)(acac)(CO)2 (acac is acetylacetonate, C5H7O2)", "note": "Its own record has doubts.", "ωB97M-V": -62.1, "PW6B95-D3(BJ)": -40.7, "PBE0-D3(BJ)": -52.4, "r²SCAN-D4": -50.3}, {"member": "Ir(acac)(CO)2 + SiH4 → IrH(SiH3)(acac)(CO)2 (acac is acetylacetonate, C5H7O2)", "note": "Its own record has doubts.", "ωB97M-V": -36.0, "PW6B95-D3(BJ)": -16.8, "PBE0-D3(BJ)": -29.6, "r²SCAN-D4": -29.3}], "agreement": {"margin": 4.0, "all methods": {"on_each_member's_sign": {"agree": 15, "disagree": 2}, "on_each_pair's_order": {"agree": 119, "disagree": 5, "too_close_to_tell": 12}}, "PW6B95-D3(BJ) against ωB97M-V": {"on_each_member's_sign": {"agree": 15, "disagree": 2}, "on_each_pair's_order": {"agree": 128, "disagree": 1, "too_close_to_tell": 7}, "mean_difference": 16.8, "mean_absolute_difference_as_percent_of_the_mean_size": 30.0, "mean_absolute_difference_in_changes_between_members_as_percent_of_their_mean_size": 5.8}, "PBE0-D3(BJ) against ωB97M-V": {"on_each_member's_sign": {"agree": 15, "disagree": 0, "too_close_to_tell": 2}, "on_each_pair's_order": {"agree": 126, "disagree": 1, "too_close_to_tell": 9}, "mean_difference": 7.26, "mean_absolute_difference_as_percent_of_the_mean_size": 13.0, "mean_absolute_difference_in_changes_between_members_as_percent_of_their_mean_size": 6.5}, "r²SCAN-D4 against ωB97M-V": {"on_each_member's_sign": {"agree": 16, "disagree": 0, "too_close_to_tell": 1}, "on_each_pair's_order": {"agree": 121, "disagree": 4, "too_close_to_tell": 11}, "mean_difference": 0.694, "mean_absolute_difference_as_percent_of_the_mean_size": 12.2, "mean_absolute_difference_in_changes_between_members_as_percent_of_their_mean_size": 15.5}}}, {"quantity": "the enthalpy of the fastest path's highest saddle over the free reactants at 298 K, in kJ/mol", "methods_and_checks": ["Single points in def2-TZVPD in PySCF, on ωB97X-D3(BJ) structures (or in a few cases ωB97X-V's) that the learned potential OrbMol-v2 proposed, with harmonic thermal terms. Each is one reaction of free molecules in the gas, which was listed by rule, and the pair may react faster in another way. Against measurements on small molecules, ωB97M-V missed three of our five marks. Its reaction enthalpies are off by 7 kJ/mol on average (8%) in 27 cases with no transition metal, which passed, and by 20 (24%) in 14 with one, which missed. Its 16 rates of abstraction are off threefold on average, which passed. Its 12 other rates are off twentyfold, and their changes between like cases by 106%, which missed. The worst are its only two of transition metals: Ti(NMe2)4 with NH3 is ten million times too slow, for no known reason, and Fe(CO)4 with H2, which changes spin, 20,000 times too fast. Its 20 activation energies are off by 7 kJ/mol (42%), which missed. In that order CCSD(T), which lacks that Ti case, is off by 6%, 16%, elevenfold, eightfold and 21%. Four more cases have no calculated rate. Nearly all the rates are of silanes and germanes, and none is of Mo, W, Ru, Rh or Ir, nor of an exchange between centres, a silylation, an addition to an oxo or a transfer of O."], "members": [{"member": "Ir(acac)(CO)2 + CH3CH2I → Ir(C2H5)(acac)I(CO)2 (acac is acetylacetonate, C5H7O2)", "note": "Its own record has doubts.", "ωB97M-V": 172.7, "PW6B95-D3(BJ)": 164.9, "PBE0-D3(BJ)": 163.5, "r²SCAN-D4": 150.3}, {"member": "Ir(acac)(CO)2 + CH3OH → IrH(CH3O)(acac)(CO)2 (acac is acetylacetonate, C5H7O2)", "note": "Its own record has doubts.", "ωB97M-V": 170.0, "PW6B95-D3(BJ)": 178.0, "PBE0-D3(BJ)": 166.7, "r²SCAN-D4": 142.0}, {"member": "Ir(acac)(CO)2 + CH4 → IrH(acac)(CH3)(CO)2 (acac is acetylacetonate, C5H7O2)", "note": "Its own record has doubts.", "ωB97M-V": 163.8, "PW6B95-D3(BJ)": 178.4, "PBE0-D3(BJ)": 163.4, "r²SCAN-D4": 159.5}, {"member": "Ir(acac)(CO)2 + GeH4 → IrH(GeH3)(acac)(CO)2 (acac is acetylacetonate, C5H7O2)", "note": "Its own record has doubts.", "ωB97M-V": 64.3, "PW6B95-D3(BJ)": 72.4, "PBE0-D3(BJ)": 63.4, "r²SCAN-D4": 63.7}, {"member": "Ir(acac)(CO)2 + H2 → IrH2(acac)(CO)2 (acac is acetylacetonate, C5H7O2)", "note": "Its own record has doubts.", "ωB97M-V": 94.4, "PW6B95-D3(BJ)": 109.4, "PBE0-D3(BJ)": 96.1, "r²SCAN-D4": 97.1}, {"member": "Ir(acac)(CO)2 + H2S → IrH(acac)(SH)(CO)2 (acac is acetylacetonate, C5H7O2)", "note": "Its own record has doubts.", "ωB97M-V": 82.9, "PW6B95-D3(BJ)": 85.9, "PBE0-D3(BJ)": 72.4, "r²SCAN-D4": 63.9}, {"member": "Ir(acac)(CO)2 + HBr → IrH(acac)Br(CO)2 (acac is acetylacetonate, C5H7O2)", "note": "Its own record has doubts.", "ωB97M-V": 50.5, "PW6B95-D3(BJ)": 50.4, "PBE0-D3(BJ)": 38.9, "r²SCAN-D4": 26.4}, {"member": "Ir(acac)(CO)2 + HCl → IrH(acac)Cl(CO)2 (acac is acetylacetonate, C5H7O2)", "note": "Its own record has doubts.", "ωB97M-V": 78.7, "PW6B95-D3(BJ)": 80.9, "PBE0-D3(BJ)": 69.3, "r²SCAN-D4": 53.8}, {"member": "Ir(acac)(CO)2 + HI → IrH(acac)I(CO)2 (acac is acetylacetonate, C5H7O2)", "note": "Its own record has doubts.", "ωB97M-V": 28.6, "PW6B95-D3(BJ)": 25.2, "PBE0-D3(BJ)": 13.6, "r²SCAN-D4": 4.9}, {"member": "Ir(acac)(CO)2 + N2H4 → Ir(acac)(NH2)2(CO)2 (acac is acetylacetonate, C5H7O2)", "note": "Its own record has doubts.", "ωB97M-V": 208.7, "PW6B95-D3(BJ)": 198.5, "PBE0-D3(BJ)": 197.5, "r²SCAN-D4": 161.8}, {"member": "Ir(acac)(CO)2 + NH3 → IrH(acac)(NH2)(CO)2 (acac is acetylacetonate, C5H7O2)", "note": "Its own record has doubts.", "ωB97M-V": 160.8, "PW6B95-D3(BJ)": 169.3, "PBE0-D3(BJ)": 156.5, "r²SCAN-D4": 143.8}, {"member": "Ir(acac)(CO)2 + PH3 → IrH(acac)(PH2)(CO)2 (acac is acetylacetonate, C5H7O2)", "note": "Its own record has doubts.", "ωB97M-V": 84.3, "PW6B95-D3(BJ)": 89.5, "PBE0-D3(BJ)": 77.1, "r²SCAN-D4": 74.2}, {"member": "Ir(acac)(CO)2 + Si2H6 → Ir(SiH3)2(acac)(CO)2 (acac is acetylacetonate, C5H7O2)", "note": "Its own record has doubts.", "ωB97M-V": 71.3, "PW6B95-D3(BJ)": 72.5, "PBE0-D3(BJ)": 69.2, "r²SCAN-D4": 69.9}, {"member": "Ir(acac)(CO)2 + SiH2Cl2 → Ir(SiH2Cl)(acac)Cl(CO)2 (acac is acetylacetonate, C5H7O2)", "note": "Its own record has doubts.", "ωB97M-V": 75.8, "PW6B95-D3(BJ)": 76.4, "PBE0-D3(BJ)": 73.4, "r²SCAN-D4": 70.0}, {"member": "Ir(acac)(CO)2 + SiH2Cl2 → IrH(SiHCl2)(acac)(CO)2 (acac is acetylacetonate, C5H7O2)", "note": "Its own record has doubts.", "ωB97M-V": 46.4, "PW6B95-D3(BJ)": 50.3, "PBE0-D3(BJ)": 40.6, "r²SCAN-D4": 40.7}, {"member": "Ir(acac)(CO)2 + SiH4 → IrH(SiH3)(acac)(CO)2 (acac is acetylacetonate, C5H7O2)", "note": "Its own record has doubts.", "ωB97M-V": 57.3, "PW6B95-D3(BJ)": 62.7, "PBE0-D3(BJ)": 52.4, "r²SCAN-D4": 52.3}], "agreement": {"margin": 4.0, "all methods": {"on_each_member's_sign": {"agree": 16, "disagree": 0}, "on_each_pair's_order": {"agree": 99, "disagree": 10, "too_close_to_tell": 11}}, "PW6B95-D3(BJ) against ωB97M-V": {"on_each_member's_sign": {"agree": 16, "disagree": 0}, "on_each_pair's_order": {"agree": 109, "disagree": 2, "too_close_to_tell": 9}, "mean_difference": 3.39, "mean_absolute_difference_as_percent_of_the_mean_size": 6.0, "mean_absolute_difference_in_changes_between_members_as_percent_of_their_mean_size": 12.9}, "PBE0-D3(BJ) against ωB97M-V": {"on_each_member's_sign": {"agree": 16, "disagree": 0}, "on_each_pair's_order": {"agree": 108, "disagree": 0, "too_close_to_tell": 12}, "mean_difference": -6.03, "mean_absolute_difference_as_percent_of_the_mean_size": 6.2, "mean_absolute_difference_in_changes_between_members_as_percent_of_their_mean_size": 9.1}, "r²SCAN-D4 against ωB97M-V": {"on_each_member's_sign": {"agree": 16, "disagree": 0}, "on_each_pair's_order": {"agree": 104, "disagree": 7, "too_close_to_tell": 9}, "mean_difference": -14.8, "mean_absolute_difference_as_percent_of_the_mean_size": 15.0, "mean_absolute_difference_in_changes_between_members_as_percent_of_their_mean_size": 24.2}}}]}